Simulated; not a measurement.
{"series": "Thermal ALD from MoCl4 and (CH3)3CNH2", "what_changes": "the film or its face", "about": "These values are gathered from the members' own records, and the series may have further members that aren't given here. A pair of members is compared in the methods that have both. The methods disagree on it if two put it in opposite orders, each by more than any stated margin, and it's otherwise too close to tell if one is within that margin. Signs are counted likewise. A percentage is null where the mean size is within the margin. Agreement between methods doesn't show that they're right.", "quantities": [{"quantity": "the width of the film's window of self-limited growth up to 400 °C, in K (25 for each temperature in it)", "methods_and_checks": ["Our own mean-field simulations of thermal ALD on one face of the film, every 25 °C from 50 to 650 °C, with rate constants from plane-wave DFT: rev-vdW-DF2's structures and vibrations, and each functional's single points. Doses are 10 Pa of the precursor for 2 s and 100 Pa of each co-reactant for 10 s. optB88-vdW is close kin to rev-vdW-DF2, and RPBE has no dispersion, which can give a molecule a false barrier to landing. The model has only the film's own surface and buries free carbon only where a quantity says so, so it can miss the decomposition that ends a real window. It assumes that by-products never return, so that an uphill cycle can run, that a dose of Si or B limits itself, and that just one layer of a compound film can react in a cycle, and mixes freely. It also assumes that H and a co-reactant's own species don't crowd the precursor's, though in DFT's layers they do. Many windows rest on that, so a note gives rev-vdW-DF2's value with shared crowding where it differs. Each cycle has its own list of steps, whose choice can change a carbon-bearing precursor's growth hundreds of times, and decide whether there is any. A full layer can jam, since a step's products need their whole size in it, which can give a false lack of growth. Growth can be very sensitive to those sizes: making one residue 7% smaller cut one cycle's a hundredfold, and giving fragments that differ only in H their own sizes, in place of one, moved some onsets by over 200 K, in several functionals alike. Growth counts as the film's where it's near its composition, the precursor doesn't go on depositing with its residues, and no one foreign solid stays favoured, with over one atom a nm² of its foreign elements on the face, through all the doses (in unlimited growth, the precursor's) of the last cycle, or of most of the last ones where they swing. One usually is after some dose, so a real film may be impure. Growth doesn't count as self-limited where a longer dose of the precursor, or of a co-reactant with Al or Zn, was found to raise the deposit steeply, to several layers. All four functionals put every checked deposition from a halide, a carbonyl or RuO4 too far uphill, by about half of its enthalpy's mean size, so a lack of growth, or etching, may be false even where they agree. This model missed our pass mark against published processes (70% of each outcome right, and temperatures within 50 K, better than guessing their median and 75% in order). So did an earlier version, whose cases guided its changes. It ran at its own doses, on flat faces, and is fitted to no case, but wasn't built blind to any. Growth counted, self-limited or not, at any temperature that the paper tried, unless one foreign solid stayed favoured. The figures are rev-vdW-DF2's. Its new cases are too few for a pass. Of 6 processes that grew the metal, it grew it in 3, but all of those are just old cases with one more dose. In 6 that grew an oxide or a nitride, it grew no metal, but nothing else either. For 7 precursors, its temperatures of decomposition were a mean 219 K from the published ones (42% of the absolute temperature; +162 K with its sign), or 120 K (23%; +40 K) if their carbon can become graphite, against 85 K for guessing their median. Many of the published ones are only upper bounds, and one is disputed. On the old cases, which are no test of the changes, it grew the metal in 19 of the 24 that did (RPBE in 4, and rev-vdW-DF2 in 2 if every adsorbate crowds every other), and wrongly in 3 of the 11 that didn't. It was off by 78 K (16%; +58 K) in 18 lowest reported temperatures of growth, against 47 K for guessing, and by 267 K (50%; +255 K) in 8 of decomposition, or 126 K (24%; +37 K) with graphite, against 86 K. Temperatures outside 50 to 650 °C count as those ends, and without graphite 9 of the 15 precursors didn't decompose below 650 °C. Most of the processes that grew the metal burn the ligands of Ru, Rh or Ir, and none confirms the model's growth from a chloride, or of a silicide or an aluminide. The model also missed our pass mark on published processes for Co, Cu, Ni, Pt, W and four nitrides, with no silicide or aluminide among them. They were listed beforehand, but the model was then changed after runs on closely related cycles, and a few weren't calculated. In rev-vdW-DF2 it grew the metal in 13 of 15 that did (7 if every adsorbate crowds every other, and 4 in RPBE), though two of those were only a Cu precursor's own decomposition. The count stayed at 13 until more of nitrogen's steps were added, which made it 14, but that came after these results had been seen, so the gain is no test. It grew the metal in just 2 of 12 more that had been set aside as poorer tests. It grew a conducting nitride in 2 of 10 that did, and only from 450 °C. Of 28 that gave an oxide, another nitride or nothing, it wrongly grew the conductor in 11 (4 with that crowding), and nothing in 14. With O₂ or O₃ as the only co-reactant, all 12 processes of Co, Cu, Ni and W really gave oxides, but it gave the metal in 7. It was off by a mean 122 K (23% of the absolute temperature; +89 K with its sign) in 11 lowest reported temperatures of growth, most of all on the nitrides, against 79 K for guessing their median. In 11 temperatures of decomposition, many only bounds and none on Cu or Ni, it was off by 264 K (51%; +264 K), or 135 K (26%; +84 K) with graphite, against 66 K. Those figures count as 650 °C the 2 that didn't grow below that, and the 7 that didn't decompose (1 with graphite)."], "members": [{"member": "Mo(110)", "note": "Up to 400 °C the film is etched as MoCl3 in only some functionals (375 to 400 °C in RPBE), so that may be their error. At 375 °C that gas's vapour pressure is about 1e-4 Pa in rev-vdW-DF2, 1e-5 Pa in r²SCAN+rVV10, 1e-5 Pa in optB88-vdW and 1e8 Pa in RPBE.", "rev-vdW-DF2": 0.0, "r²SCAN+rVV10": 0.0, "optB88-vdW": 0.0, "RPBE": 0.0}, {"member": "β-Mo₂N(001)", "note": "On a nitride the model has only some of the states through which a real cycle may run, and the metal has to lose its halogens and organic ligands before it joins the film. That can decide the outcome, so a lack of growth may be false.", "rev-vdW-DF2": 0.0, "r²SCAN+rVV10": 0.0, "optB88-vdW": 0.0, "RPBE": 0.0}], "agreement": {"margin": 25.0, "all methods but RPBE": {"on_each_member's_sign": {"agree": 0, "disagree": 0, "too_close_to_tell": 2}, "on_each_pair's_order": {"agree": 0, "disagree": 0, "too_close_to_tell": 1}}, "all methods": {"on_each_member's_sign": {"agree": 0, "disagree": 0, "too_close_to_tell": 2}, "on_each_pair's_order": {"agree": 0, "disagree": 0, "too_close_to_tell": 1}}, "r²SCAN+rVV10 against rev-vdW-DF2": {"on_each_member's_sign": {"agree": 0, "disagree": 0, "too_close_to_tell": 2}, "on_each_pair's_order": {"agree": 0, "disagree": 0, "too_close_to_tell": 1}, "mean_difference": 0.0, "mean_absolute_difference_as_percent_of_the_mean_size": null, "mean_absolute_difference_in_changes_between_members_as_percent_of_their_mean_size": null}, "optB88-vdW against rev-vdW-DF2": {"on_each_member's_sign": {"agree": 0, "disagree": 0, "too_close_to_tell": 2}, "on_each_pair's_order": {"agree": 0, "disagree": 0, "too_close_to_tell": 1}, "mean_difference": 0.0, "mean_absolute_difference_as_percent_of_the_mean_size": null, "mean_absolute_difference_in_changes_between_members_as_percent_of_their_mean_size": null}, "RPBE against rev-vdW-DF2": {"on_each_member's_sign": {"agree": 0, "disagree": 0, "too_close_to_tell": 2}, "on_each_pair's_order": {"agree": 0, "disagree": 0, "too_close_to_tell": 1}, "mean_difference": 0.0, "mean_absolute_difference_as_percent_of_the_mean_size": null, "mean_absolute_difference_in_changes_between_members_as_percent_of_their_mean_size": null}}}]}